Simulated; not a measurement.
{"property": "segregation of a dopant, solute or vacancy to a planar fault", "host": "BP", "host_structure": "zinc-blende", "fault": "coherent twin boundary on (1 1 1)", "guest": "Bi on a site of P, neutral", "series": ["Guests on sites of P at the coherent twin boundary on (1 1 1) in zinc-blende BP"], "definition": "A segregation energy is that of the cell with the guest at a site, less that with it at the reference, 8.8 Å from the fault's middle. A negative one means that the fault binds the guest. The twin is a rotated one, which keeps the crystal's polarity. The record is for this charge alone, which needn't be the stable one.", "method": "r²SCAN in VASP 6.6.1, with plane waves and PAW, in a fixed periodic cell of 336 sites, in which the faults lie 18 Å apart and the guest 11.1 Å from its images. The learned potential PET-MAD, which knows no charge, relaxed 24 starts, with the guest or its neighbours pushed off each site. r²SCAN relaxed every atom, from each ideal site, shaken and without symmetry. It took the PAW files P, B and Bi_d, and our own optimiser moved the atoms. Any Bader charges are critic2's, on VASP's grid, and any moments are within the PAW spheres. The plane waves had a cutoff of 400 eV, with Gaussian smearing of 0.01 eV, and energies are taken to zero width. The k-mesh was 2×2×1, shifted off Γ. Each final structure was run with and without spin, unless it had closed shells and a gap of over 0.4 eV, and the lower state kept. HSE06 and PBEsol repeated the main sites as single points on r²SCAN's structures, at 400 and 400 eV. The structures were scaled by 0.998 for PBEsol, which brings the pure host to that functional's own volume. HSE06 began from r²SCAN's spin, at the one k-point (¼, ¼, ¼) and with a coarser grid for the orbitals, and its energies add r²SCAN's change from those to its own mesh and grid. There is no spin–orbit coupling, and no vibration or temperature. Neighbours are listed out to 2.39 Å, or to 1.22 times the nearest one's distance if that is more. The clean fault's and the perfect crystal's values are from smaller cells, with their own meshes and cutoffs.", "known_errors": "No segregation energy has been checked against a measurement. Wider or longer cells moved ten guests' energies by 0.003 eV (3%) on average, and at most by 0.019. A search with about three times the starts, and harder shakes, changed one of 32 cases drawn at random by over 0.01 eV: an interstitial H, by 0.08. None of those guests had a lone pair. Any checks and tests that are quoted were made in another program, our DFT code, on like cells. On 33 cases in semiconductors, the two programs' segregation energies differed on average by 0.005 eV (2%) in r²SCAN and 0.004 (2%) in HSE06, and at most by 0.04 of 1.5 eV.", "segregation_energy_on_the_site_nearest_the_fault's_middle_eV": {"r2SCAN": -0.174, "HSE06": -0.163, "PBEsol": -0.164}, "agreement": "The methods agree on the sign. They span 0.011, or 7% of their mean size.", "sites": [{"height_ang": 0.99, "segregation_energy_eV": {"r2SCAN": -0.174, "HSE06": -0.163, "PBEsol": -0.164}, "r2SCAN": {"without_the_guest": {"stacking": "hexagonal", "neighbours_ang": "3 B at 1.964, 1 B at 1.986"}, "neighbours_ang": "3 B at 2.224, 1 B at 2.238", "move_off_the_site_ang": 0.02, "gap_on_a_mesh_that_misses_the_band_edges_eV": 1.74}}, {"height_ang": -1.65, "segregation_energy_eV": {"r2SCAN": -0.035, "HSE06": -0.029, "PBEsol": -0.029}, "r2SCAN": {"without_the_guest": {"stacking": "cubic", "neighbours_ang": "4 B at 1.963"}, "neighbours_ang": "1 B at 2.220, 3 B at 2.226", "move_off_the_site_ang": 0.01, "bader_charge_e": 0.4, "gap_on_a_mesh_that_misses_the_band_edges_eV": 1.72}}, {"height_ang": 3.61, "segregation_energy_eV": {"r2SCAN": 0.013}, "r2SCAN": {"without_the_guest": {"stacking": "cubic", "neighbours_ang": "4 B at 1.961"}, "neighbours_ang": "4 B at 2.219", "move_off_the_site_ang": 0.01, "bader_charge_e": 0.4, "gap_on_a_mesh_that_misses_the_band_edges_eV": 1.75}}, {"height_ang": -4.26, "segregation_energy_eV": {"r2SCAN": 0.004}, "r2SCAN": {"without_the_guest": {"stacking": "cubic", "neighbours_ang": "4 B at 1.962"}, "neighbours_ang": "4 B at 2.221", "move_off_the_site_ang": 0.0, "bader_charge_e": 0.4, "gap_on_a_mesh_that_misses_the_band_edges_eV": 1.73}}, {"height_ang": -6.88, "segregation_energy_eV": {"r2SCAN": 0.002}, "r2SCAN": {"without_the_guest": {"stacking": "cubic", "neighbours_ang": "4 B at 1.962"}, "neighbours_ang": "4 B at 2.221", "move_off_the_site_ang": 0.0, "bader_charge_e": 0.4, "gap_on_a_mesh_that_misses_the_band_edges_eV": 1.74}}, {"height_ang": 8.84, "role": "the reference", "stands_at_eV": 0.0, "r2SCAN": {"without_the_guest": {"stacking": "cubic", "neighbours_ang": "4 B at 1.962"}, "neighbours_ang": "4 B at 2.221", "move_off_the_site_ang": 0.0, "bader_charge_e": 0.4, "gap_on_a_mesh_that_misses_the_band_edges_eV": 1.75}}], "change_in_the_fault's_energy_for_each_percent_of_those_sites_mJ_per_m2": {"about": "It's an estimate for dilute guests spread at random, with no segregation. One part sums the energies on the 4 atomic planes of P nearest the fault, and is uncertain by about 0.4, from the reference alone. The other is from the fault's own stress, as each per cent changes the lattice by +0.198%, taken as alike along all axes.", "r2SCAN": -0.7, "its_parts": {"from_the_sites": -3.4, "from_the_lattice": 2.8}}, "relaxation_volume_at_the_reference_from_the_cell's_pressure_r2SCAN_ang3": 13.9, "clean_fault_r2SCAN": {"energy_mJ_per_m2": 18.8, "expansion_along_the_normal_ang": 0.023, "volume_for_each_site_ang3": 11.65}, "perfect_crystal_r2SCAN": {"space_group": "F-43m (216)", "unstrained_cell_to_which_the_indices_refer": {"a_ang": 4.532, "b_ang": 4.532, "c_ang": 4.532, "alpha": 90.0, "beta": 90.0, "gamma": 90.0}, "bulk_modulus_at_fixed_shape_and_sites_GPa": 170, "unstrained_gap_on_its_own_denser_mesh_eV": 1.44}, "structures_r2SCAN": {"about": "The atoms are those nearest the guest, in Å from it, with z along the fault's normal.", "cell_ang": [[9.614, -5.551, 0.0], [0.0, 11.101, 0.0], [0.0, 0.0, 36.678]], "at_a_height_of_0.99_ang": ["Bi 0.000 0.000 0.000", "B 1.811 1.045 0.757", "B 0.000 -2.091 0.758", "B -1.811 1.045 0.758", "B 0.000 0.000 -2.238", "P 1.646 2.814 0.023", "P 3.260 0.018 0.024", "P -1.615 -2.832 0.024", "P 1.614 -2.832 0.024", "P -3.260 0.018 0.024", "P -1.645 2.814 0.024", "P 1.621 0.936 -2.688", "P 0.000 -1.872 -2.687", "P 1.640 0.946 2.674", "P -1.621 0.936 -2.688", "P -1.639 0.946 2.674", "P 0.000 -1.894 2.674"], "at_the_reference": ["Bi 0.000 0.000 0.000", "B 1.811 1.045 0.746", "B 0.000 -2.091 0.746", "B -1.811 1.045 0.746", "B 0.000 -0.001 -2.224", "P 1.642 2.814 0.011", "P 3.258 0.014 0.011", "P -1.616 -2.829 0.012", "P 1.616 -2.829 0.012", "P -3.258 0.014 0.012", "P -1.641 2.814 0.011", "P -1.620 -0.936 -2.676", "P 0.000 1.870 -2.676", "P 1.621 -0.936 -2.676", "P 0.000 -1.895 2.663", "P 1.641 0.947 2.663", "P -1.641 0.947 2.663"]}, "run_times": ["r²SCAN relaxation of the perfect crystal, in VASP (2 atoms): 55 s on 16 vCPUs (Intel Xeon).", "r²SCAN relaxation of a fault, with single points of it and of the perfect crystal, in VASP (28 atoms): 239 s on 32 vCPUs (AMD EPYC).", "a search of a guest's sites and forms on the learned potential PET-MAD (336 atoms): 234 s on 16 vCPUs (AMD EPYC).", "r²SCAN runs of the wide cell without a guest, in VASP, 2 runs (336 atoms): 724 to 25,003 s each on 32 vCPUs (AMD EPYC, Intel Xeon).", "r²SCAN relaxation and single point of a guest at one site, in VASP, 6 runs (336 atoms): 4,247 to 10,090 s each on 32 vCPUs (AMD EPYC, Intel Xeon).", "HSE06 single points on r²SCAN's structures, in VASP, 3 runs (336 atoms): 2,805 to 4,356 s each on 32 vCPUs (AMD EPYC, Intel Xeon).", "PBEsol search for the perfect crystal's volume, in VASP (2 atoms): 14 s on 16 vCPUs (AMD EPYC).", "PBEsol single points on r²SCAN's structures, in VASP, 3 runs (336 atoms): 411 to 1,452 s each on 32 vCPUs (AMD EPYC)."]}